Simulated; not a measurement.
{"series": "Adsorption of TiCl4 on GaN(10-10)", "what_changes": "how the surface is ended", "about": "These values are gathered from the members' own records, and the series may have further members that aren't given here. A pair of members is compared in the methods that have both. The methods disagree on it if two put it in opposite orders, each by more than any stated margin, and it's otherwise too close to tell if one is within that margin. Signs are counted likewise. A percentage is null where the mean size is within the margin. Agreement between methods doesn't show that they're right.", "quantities": [{"quantity": "adsorption energy, in eV", "methods_and_checks": ["Plane-wave PAW DFT, with one adsorbate in a periodic slab's cell. A learned potential proposed the poses, r²SCAN+rVV10 relaxed the best, and the other functionals took its lowest structure, which they relaxed again on metals and left as it was elsewhere, so another form may be lower in them. Each value is for the lowest structure found in which the adsorbate stays whole, counted from the clean slab and the free adsorbate, and is negative for binding. A member that reacted in every start, or in effect in its lowest structure, is missing. Reactions weren't searched for and no barrier was calculated, so a member with no remark on a lower product may be only metastable too. Members can also differ in their cell, as each one's coverage shows, and unlike surfaces in their slab's thickness and in how fully they're ended."], "members": [{"member": "bare GaN(10-10)", "note": "1.0 per nm²; Ti bonded to the surface's N at 1.95 Å, with 2 Ti–Cl bonds much stretched; its class is unchecked against measurements; its own record has a doubt", "r²SCAN+rVV10": -3.51, "rev-vdW-DF2": -3.02, "RPBE-D3": -3.11, "HSE06-D3": -3.89, "ωB97M-V": -3.59}, {"member": "GaN(10-10), with one F on each top Ga and one H on each top N", "note": "1.0 per nm²; Ti bonded to the surface's F at 2.21 Å, hydrogen-bonded; the search also met a lower product of a reaction, at -1.72 eV in r²SCAN+rVV10; its class is unchecked against measurements", "r²SCAN+rVV10": -1.11, "rev-vdW-DF2": -0.79, "RPBE-D3": -0.76, "HSE06-D3": -1.18, "ωB97M-V": -1.15}, {"member": "GaN(10-10), with one NH₂ on each top Ga and one H on each top N", "note": "1.0 per nm²; Ti bonded to the surface's N at 2.22 Å, hydrogen-bonded; its class is unchecked against measurements", "r²SCAN+rVV10": -1.9, "rev-vdW-DF2": -1.55, "RPBE-D3": -1.79, "HSE06-D3": -2.11, "ωB97M-V": -1.98}, {"member": "GaN(10-10), with one OH on each top Ga and one H on each top N", "note": "1.0 per nm²; Ti bonded to the surface's O at 2.14 Å, hydrogen-bonded; its class is unchecked against measurements", "r²SCAN+rVV10": -1.8, "rev-vdW-DF2": -1.44, "RPBE-D3": -1.45, "HSE06-D3": -1.92, "ωB97M-V": -1.89}], "agreement": {"margin": 0.05, "all methods": {"on_each_member's_sign": {"agree": 4, "disagree": 0}, "on_each_pair's_order": {"agree": 6, "disagree": 0}}, "rev-vdW-DF2 against r²SCAN+rVV10": {"on_each_member's_sign": {"agree": 4, "disagree": 0}, "on_each_pair's_order": {"agree": 6, "disagree": 0}, "mean_difference": 0.38, "mean_absolute_difference_as_percent_of_the_mean_size": 18.3, "mean_absolute_difference_in_changes_between_members_as_percent_of_their_mean_size": 7.1}, "RPBE-D3 against r²SCAN+rVV10": {"on_each_member's_sign": {"agree": 4, "disagree": 0}, "on_each_pair's_order": {"agree": 6, "disagree": 0}, "mean_difference": 0.302, "mean_absolute_difference_as_percent_of_the_mean_size": 14.5, "mean_absolute_difference_in_changes_between_members_as_percent_of_their_mean_size": 11.9}, "HSE06-D3 against r²SCAN+rVV10": {"on_each_member's_sign": {"agree": 4, "disagree": 0}, "on_each_pair's_order": {"agree": 6, "disagree": 0}, "mean_difference": -0.195, "mean_absolute_difference_as_percent_of_the_mean_size": 9.4, "mean_absolute_difference_in_changes_between_members_as_percent_of_their_mean_size": 14.0}, "ωB97M-V against r²SCAN+rVV10": {"on_each_member's_sign": {"agree": 4, "disagree": 0}, "on_each_pair's_order": {"agree": 6, "disagree": 0}, "mean_difference": -0.0725, "mean_absolute_difference_as_percent_of_the_mean_size": 3.5, "mean_absolute_difference_in_changes_between_members_as_percent_of_their_mean_size": 2.1}}}]}